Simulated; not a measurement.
{"series": "Pairs of N on a site of O with a defect on a site of O in crystalline InGaZnO4 with Ga and Zn ordered, at the charge -1", "what_changes": "the partner", "about": "These values are gathered from the members' own records, and the series may have further members that aren't given here. A pair of members is compared in the methods that have both. The methods disagree on it if two put it in opposite orders, each by more than any stated margin, and it's otherwise too close to tell if one is within that margin. Signs are counted likewise. A percentage is null where the mean size is within the margin. Agreement between methods doesn't show that they're right.", "quantities": [{"quantity": "the relaxation volume with the Fermi level tied to the valence band's edge, in Å³", "methods_and_checks": ["Plane-wave PAW DFT, from supercells' stresses, with each method on its own lattice. Against measurements, and as a share of their mean size, HSE06 missed the volumes of 12 dopants in Si, Ge, GaAs and diamond by 20% on average, the pressure shifts of 16 levels in Si, Ge, GaAs and InP by 19%, and the traceless dipoles of 6 defects in Si and diamond by 26%, with every clear sign right. Most of those levels' shifts are largely the band's own. No other host was checked, and so no oxide or nitride."], "members": [{"member": "N on a site of O", "HSE06": 3.7, "DD-r²SCAN": 3.7, "r²SCAN": 2.5}, {"member": "a vacancy of O", "HSE06": -3.6, "DD-r²SCAN": -3.7, "r²SCAN": -4.5}], "agreement": {"margin": 0.7, "all methods": {"on_each_member's_sign": {"agree": 2, "disagree": 0}, "on_each_pair's_order": {"agree": 1, "disagree": 0}}, "DD-r²SCAN against HSE06": {"on_each_member's_sign": {"agree": 2, "disagree": 0}, "on_each_pair's_order": {"agree": 1, "disagree": 0}, "mean_difference": -0.05, "mean_absolute_difference_as_percent_of_the_mean_size": 1.4, "mean_absolute_difference_in_changes_between_members_as_percent_of_their_mean_size": 1.4}, "r²SCAN against HSE06": {"on_each_member's_sign": {"agree": 2, "disagree": 0}, "on_each_pair's_order": {"agree": 1, "disagree": 0}, "mean_difference": -1.05, "mean_absolute_difference_as_percent_of_the_mean_size": 28.8, "mean_absolute_difference_in_changes_between_members_as_percent_of_their_mean_size": 4.1}}}]}